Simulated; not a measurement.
{"formula": "Fr2PdCl5", "space_group": "P4/mmm", "property": "magnetic ground state among collinear orders", "method": {"name": "r²SCAN+rVV10", "program": "dft", "known_error": "On insulators without a U in our tests, it told rightly whether a magnet has a net moment or is an antiferromagnet in 124 of 135, missed measured ordered moments by 0.4 μB on average, and gave an order to 9 of 22 that really have none."}, "notes": ["The moments are spins alone, and a site's is that within a sphere whose radius is about 0.4 of its atom's shortest bond.", "Nearly all the compounds of Fr from which the hull is built are copies of like elements' compounds, so a missing competing phase is likelier than usual."], "caution": "Some of these results are doubtful; see the notes after them.", "values": {"magnetic_order": "antiferromagnetic", "kind_of_order_is_decided_in_this_method": true, "net_moment_μB_per_formula_unit": 0.0, "site_moments_μB": {"Pd": [0.21, -0.21]}, "list_of_orders": [{"order": "the ground state's order (spins opposed in all of the Pd–Pd pairs at 5.09 Å and all at 7.24 Å)", "energy_meV_per_magnetic_atom": -23}, {"order": "spins opposed in all of the Pd–Pd pairs at 5.09 Å and half at 7.24 Å", "energy_meV_per_magnetic_atom": -23}, {"order": "spins opposed in all of the Pd–Pd pairs at 5.09 Å and none at 7.24 Å", "energy_meV_per_magnetic_atom": -22}, {"order": "parallel spins (0.1 μB on Pd)", "energy_meV_per_magnetic_atom": -10.1}, {"order": "no moments", "energy_meV_per_magnetic_atom": 0}]}, "structure": {"cell": {"a": 7.244, "c": 5.091}, "sites": [["Fr", "2e", 0, 0.5, 0.5], ["Pd", "1a", 0, 0, 0], ["Cl", "1b", 0, 0, 0.5], ["Cl", "4j", 0.2287, 0.2287, 0]], "relaxed_in": "r²SCAN+rVV10", "starting_structure": "a guess, made by putting other elements into another crystal's structure, with its cell estimated from like compounds, by learned potentials and a fit to DFT's volumes"}, "ground_state": {"method": "r²SCAN+rVV10", "program": "dft", "energy_above_hull_meV_per_atom": 0}, "notes_on_the_results": {"notes": ["By their coarse meshes of k-points, the list's energies can be several meV off.", "Spins are opposed in all of the Pd–Pd pairs at 5.09 Å and in all at 7.24 Å. The spins form alternating (111) layers, 3.6 Å apart. The pairs that Cl bridges at over 140° are Pd–Cl–Pd at 5.09 Å (180°), all opposed.", "This is the lowest state found from seven collinear starts. The list's distances and energies, per Pd, are from rougher runs with fewer k-points, on the structure relaxed from parallel spins. With the full k-points, and relaxed only where that promised a gain, this state lies 10.0 meV per Pd below parallel spins. Relaxing this order promised next to no gain, so its structure is the one to which the parallel start relaxed. In the list, the states at −10.1 and 0 are metals.", "Its bands and formation energy have no values with spin–orbit coupling, since the further runs for that didn't find the crystal's gap again, even without the coupling.", "In r²SCAN+rVV10, a gap as narrow as this crystal's is often half the real one, or less."]}}